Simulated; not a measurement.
{"step": "Ta(HN(CH3)2)(NH2)* → Ta(NH2)* + HN(CH3)2*", "face": "ε-TaN(10-11)", "method": "r²SCAN+rVV10 single points in two plane-wave PAW programs, our DFT code and VASP 6.6.1 (at 600 eV, mostly on its GW or hard potentials, with real-space projectors and from a rough start in RPBE), on a saddle and the minima on its two sides, as rev-vdW-DF2 made them from a learned potential's path. They share the slab of 96 atoms, the k-mesh and the smearing. Both values are without spin, so that they can be compared. rev-vdW-DF2 found no moment at the saddle, though r²SCAN may have a lower, magnetic state. The minima needn't be the lowest states of the reactants and products, and a star marks what is adsorbed. This tests the programs, and says nothing of the functional's own error.", "bonded": {"before": "Ta to 2 N and 4 Ta; N to 1 Ta", "top": "Ta to 2 N and 4 Ta; N to 1 Ta", "after": "Ta to 2 N and 4 Ta; H to 1 Ta; N to 1 Ta"}, "top_above_the_minimum_before_it_eV": {"our DFT code": 1.036, "VASP": 1.037, "difference": "0.001 eV, 0.1% of their mean size"}, "top_above_the_minimum_after_it_eV": {"our DFT code": 0.079, "VASP": 0.077, "difference": "0.002 eV, of values near zero"}, "run_times": ["r²SCAN+rVV10 single point on a slab in our DFT code, with a search for lower electronic states, 3 runs (110 atoms): 474 to 667 s each on 16 vCPUs (Intel Xeon)."]}